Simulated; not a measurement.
{"formula": "RaSr3Ti4O12", "space_group": "P4/mmm", "property": "effective masses", "method": {"name": "r²SCAN without spin–orbit coupling or phonons, as the bare bands' conductivity masses, averaged over each edge's carriers at 300 K", "program": "The DFT code and BoltzTraP2 26.3.1", "known_error": "In our tests against HSE06 with spin–orbit coupling, r²SCAN's mean masses were 8% off for the electrons of 12 semiconductors and 13% off for the holes of nine, which were mostly too light."}, "notes": ["A carrier's mass is the harmonic mean over directions.", "The distance to the next band is the least at one k-point, among the states within 0.1 eV of the edge.", "Spin–orbit coupling on its heavy atoms can change the masses markedly.", "The calculated cell is nearly 4 copies of a smaller one. That folds the bands, so the next band can be the same one, brought from another wavevector.", "The remaining notes are on the crystal's structure and ground state.", "Nearly all the compounds of Ra from which the hull is built are copies of like elements' compounds, so a missing competing phase is likelier than usual.", "The gap in r²SCAN is typically 20 to 30% too narrow, by our tests."], "values": {"electron_mass_mₑ": 0.72, "electron_masses_by_direction_mₑ": {"in the ab plane": 0.69, "along c": 0.81}, "electron_density_of_states_mass_mₑ": 2.4, "effective_density_of_conduction_states_at_300_K_per_cm3": 9.6e+19, "distance_to_the_next_conduction_band_eV": 0.0, "hole_mass_mₑ": 2.2, "hole_masses_by_direction_mₑ": {"in the ab plane": 2.1, "along c": 2.5}, "hole_density_of_states_mass_mₑ": 5.9, "effective_density_of_valence_states_at_300_K_per_cm3": 3.6e+20, "distance_to_the_next_valence_band_eV": 0.0}, "structure": {"cell": {"a": 3.944, "c": 15.784}, "sites": [["Ra", "1a", 0, 0, 0], ["Sr", "1b", 0, 0, 0.5], ["Sr", "2g", 0, 0, 0.2539], ["Ti", "2h", 0.5, 0.5, 0.1315], ["Ti", "2h", 0.5, 0.5, 0.377], ["O", "1c", 0.5, 0.5, 0], ["O", "1d", 0.5, 0.5, 0.5], ["O", "2h", 0.5, 0.5, 0.2538], ["O", "4i", 0, 0.5, 0.1338], ["O", "4i", 0, 0.5, 0.3771]], "relaxed_in": "r²SCAN", "starting_structure": "a guess, made by putting other elements into another crystal's structure, with its cell estimated from like compounds, by learned potentials and a fit to DFT's volumes"}, "ground_state": {"method": "r²SCAN", "program": "dft", "energy_above_hull_meV_per_atom": 11, "magnetic_order": "none"}, "notes_on_the_results": {"notes": ["Three bands meet at the conduction bottom, to within 5 meV."]}, "run_times": {"this_property": ["r²SCAN single point with band energies, 2 runs (20 atoms, 32 k-points): 11 s (bands at 1 k-point) and 36 s (bands at 40 k-points) on 4 vCPUs (Intel Xeon).", "r²SCAN single point with band energies, 5 runs (20 atoms, 32 k-points): from 13 s (bands at 186 k-points) to 56 s (bands at 320 k-points) on 16 vCPUs, summing to 3.1 min.", "BoltzTraP2, band interpolation and Boltzmann transport (20 atoms, 16 bands, 620 irreducible k-points): 19 s on 4 vCPUs (AMD EPYC).", "Together these used 54 vCPU-minutes."]}}